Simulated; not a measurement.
{"series": "The size of Cr on a site of Ga in crystals with a gap, at the charge +1", "what_changes": "the host", "about": "These values are gathered from the members' own records, and the series may have further members that aren't given here. A pair of members is compared in the methods that have both. The methods disagree on it if two put it in opposite orders, each by more than any stated margin, and it's otherwise too close to tell if one is within that margin. Signs are counted likewise. A percentage is null where the mean size is within the margin. Agreement between methods doesn't show that they're right.", "quantities": [{"quantity": "the relaxation volume with the Fermi level tied to the conduction band's edge, in Å³", "methods_and_checks": ["Plane-wave PAW DFT, from supercells' stresses, with each method on its own lattice. Against measurements, and as a share of their mean size, HSE06 missed the volumes of 12 dopants in Si, Ge, GaAs and diamond by 20% on average, the pressure shifts of 16 levels in Si, Ge, GaAs and InP by 19%, and the traceless dipoles of 6 defects in Si and diamond by 26%, with every clear sign right. Most of those levels' shifts are largely the band's own. No other host was checked, and so no oxide or nitride."], "members": [{"member": "crystalline InGaZnO4 with Ga and Zn ordered", "HSE06": 4.4, "DD-r²SCAN": 4.7, "r²SCAN": 4.4}, {"member": "wurtzite GaN", "HSE06": 5.4, "DD-r²SCAN": 5.5, "r²SCAN": 5.4, "HSEsol": 5.2}, {"member": "zinc-blende GaAs", "HSE06": 20.3, "DD-r²SCAN": 19.4, "r²SCAN": 18.2}, {"member": "zinc-blende GaP", "HSE06": -2.9, "DD-r²SCAN": -2.6, "r²SCAN": -3.5}, {"member": "β-Ga2O3", "HSE06": 5.0, "DD-r²SCAN": 5.2, "r²SCAN": 5.2}], "agreement": {"margin": 0.7, "all methods": {"on_each_member's_sign": {"agree": 5, "disagree": 0}, "on_each_pair's_order": {"agree": 8, "disagree": 0, "too_close_to_tell": 2}}, "DD-r²SCAN against HSE06": {"on_each_member's_sign": {"agree": 5, "disagree": 0}, "on_each_pair's_order": {"agree": 8, "disagree": 0, "too_close_to_tell": 2}, "mean_difference": 0.0, "mean_absolute_difference_as_percent_of_the_mean_size": 4.7, "mean_absolute_difference_in_changes_between_members_as_percent_of_their_mean_size": 5.5}, "r²SCAN against HSE06": {"on_each_member's_sign": {"agree": 5, "disagree": 0}, "on_each_pair's_order": {"agree": 8, "disagree": 0, "too_close_to_tell": 2}, "mean_difference": -0.5, "mean_absolute_difference_as_percent_of_the_mean_size": 7.6, "mean_absolute_difference_in_changes_between_members_as_percent_of_their_mean_size": 11.0}}}]}